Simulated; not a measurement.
{"formula": "Ba5Ga6F2", "space_group": "P-3c1", "property": "orbital make-up of the electronic states", "method": {"name": "r²SCAN, with Löwdin's projections of the states", "program": "our DFT code", "known_error": "In our tests on 61 crystals, our DFT code and VASP agreed within 0.05 eV on a centre and 1 point on a share nine times in ten, but another choice of orbitals often changes a share by 10 to 60% of itself, and typically moves a centre by 0.1 eV, or by 0.3 for an early metal's d and 0.7 for a metal's p."}, "notes": ["Our DFT code projects the states on free atoms' orbitals, made orthogonal by Löwdin's method, and our own script averages over energy, so counts and shares are approximate.", "A shell's centre is the mean energy of the middle 80% of its filled states, over all its element's atoms, and its marks are the means around their 10% and 90% points. Its count includes its share of the bonds, so a formally empty shell has one too.", "What a shell has below the lowest energy that is counted, as in the 2s bands of N, O and F, is left out, so its count can be short.", "Energies are from the valence-band top, and states are counted down to −12 eV, or −17 for Ba 5p and Ga 4s. A shell may have gaps between its marks, so its centre is a mean and needn't be a level. Weight in a distant band can pull a mark far out, and the centre too.", "The shares of the highest filled and the lowest empty state are means over any states that are degenerate with them. Those within 0.3 eV can differ, since a flatter band nearby can outweigh that state.", "The rest of the states lies in shells that aren't named, such as most elements' outer s, or in no orbital, as between the atoms. Most metals' empty p shells aren't projected on, so their neighbours' counts and shares take in part of that weight.", "The empty d shell of Ba is projected on for the shares, and not for the counts.", "The d shell of Ba is wide enough to take in part of the neighbours' states, so its weight in the filled states can be too high.", "These states are calculated without spin–orbit coupling, which would split Ba 5p."], "structure": {"cell": {"a": 7.779, "c": 14.54}, "sites": [["Ba", "4d", "1/3", "2/3", 0.0202], ["Ba", "6f", 0.3524, 0, 0.25], ["Ga", "12g", 0.0213, 0.2091, 0.9243], ["F", "4d", "1/3", "2/3", 0.2046]], "relaxed_in": "r²SCAN", "starting_structure": "a guess, made by putting other elements into another crystal's structure, and relaxing or resizing it with learned potentials"}, "values": {"filled_shells": {"Ba 5p": {"electrons_per_atom": 5.9, "centre_eV": -14.03, "lower_mark_eV": -14.3, "upper_mark_eV": -13.6}, "Ga 4s": {"electrons_per_atom": 1.3, "centre_eV": -5.29, "lower_mark_eV": -9.2, "upper_mark_eV": -2.4}, "Ga 4p": {"electrons_per_atom": 2.4, "centre_eV": -1.86, "lower_mark_eV": -6.4, "upper_mark_eV": -0.4}, "F 2p": {"electrons_per_atom": 5.6, "centre_eV": -6.76, "lower_mark_eV": -7.0, "upper_mark_eV": -6.5}}, "shares_within_0.3_eV_of_the_valence_band_top_percent": {"Ga 4p": 60, "Ba 5d": 29, "Ga 4s": 5, "F 2p": 1, "the rest": 5}, "shares_within_0.3_eV_of_the_conduction_band_bottom_percent": {"Ba 5d": 63, "Ga 4p": 25, "Ga 4s": 3, "F 2p": 1, "the rest": 9}, "shares_of_the_highest_filled_state_percent": {"Ga 4p": 66, "Ba 5d": 21, "Ga 4s": 8, "the rest": 5}, "shares_of_the_lowest_empty_state_percent": {"Ba 5d": 82, "Ga 4p": 10, "Ga 4s": 3, "the rest": 5}}, "ground_state": {"method": "r²SCAN", "program": "our DFT code", "energy_above_hull_meV_per_atom": 0, "magnetic_order": "none"}, "notes_on_the_results": {"notes": ["The highest energy at which Ba 5p holds most of the states is −13.80 eV, and the next band begins 4.25 eV above that.", "The remaining notes are on the crystal's structure and ground state.", "At its size, the gap in r²SCAN is typically 20 to 40% too narrow, by our tests, and can be under half the real one."]}, "run_times": {"this_property": ["Our DFT code, r²SCAN single point with density of states, 2 runs (26 atoms, 75 k-points, 324-point k-mesh for the density of states): 87 to 91 s each on 16 vCPUs (Intel Xeon).", "Of these, the runs added for the analysis of the shells (methods run: r²SCAN) used 24 vCPU-minutes.", "Of these, the runs added for the analysis of the band edges (methods run: r²SCAN) used 23 vCPU-minutes.", "A calculation may also rest on runs that weren't added for it."]}}